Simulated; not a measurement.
{"reaction": "Al(C2H5)3 + N2H4 → Al(NH2NH)(C2H5)2 + C2H6", "what": "Protolysis in the gas: the NH2NH of N2H4 takes the place of C2H5 on Al, and that leaves with its H.", "about": "One reaction of two uncharged molecules in the gas. The first is a precursor for atomic layer or chemical vapour deposition, a fragment of one or the product of its earlier exchanges, and the other a co-reactant, etchant, by-product or radical that it may meet. Such reactions run where doses overlap, and are only analogues of those on a surface. The reaction was listed by rule, so the same pair may react faster in another way, and its molecules may never have been made. Each is taken as a monomer, though some, such as BH3 and many of Al's, dimerise. Formulas show which atoms are joined, and no multiple bonds.", "method": {"program": "PySCF 2.15.1, in Gaussian basis sets with density fitting. Elements beyond Kr have scalar-relativistic core potentials, and lighter ones no relativity.", "search": "The learned potential OrbMol-v2 searched each molecule's shapes, conformers and spins. It sought the path from random guesses with the bonds half made, and by drawing the free molecules together, and followed each saddle down on both sides. Isomers of one complex are taken to interconvert freely.", "structures": "The lowest few forms of each molecule and the lowest path's saddles were relaxed in ωB97X-D3(BJ), in def2-TZVP with def2-SVP on C and H. So were that path's intermediates, and the reactants' complex and the deepest one where the potential binds them by over 34 kJ/mol, in one whole spin. That functional also gave the harmonic vibrations (by finite differences), the dipoles, the Mayer bond orders and the Hirshfeld charges, whose free atoms are spherical, spin-restricted Hartree–Fock ones.", "energies": "Single points on those structures in def2-TZVPD, with no counterpoise correction. ωB97M-V is the main method, and each molecule has the spin that is lowest in it. Open shells are unrestricted, and so is a singlet saddle, pair's complex or molecule with a partly filled d shell, where ωB97X-D3(BJ) finds that lower. Those states were tested for stability only in that functional, from which the others start. The d⁰ molecules of Cr, Ru and Os were tested too, unless a doubt says otherwise, but are taken as open shells only where all four functionals prefer that by 8 kJ/mol or more, since exact exchange favours it. Other singlet molecules are restricted and untested. r²SCAN has no exact exchange, and usually puts barriers too low. Spin–orbit coupling is left out, but for the levels of free O, OH and halogen atoms, which are from separate first-order PBE0 runs in our DFT code.", "CCSD(T)": "On restricted Hartree–Fock orbitals with a frozen core, in def2-TZVPP, plus MP2's change on going to def2-QZVPP. It isn't extrapolated to a complete basis. Transition metals' outer s and p shells, and the d shells of Ga to Br and In to I, are correlated in these valence bases with no counterpoise correction, which overbinds their saddles and complexes (by up to 26 kJ/mol, or 39%, in a few tests in MP2).", "thermal_terms": "Ideal gases at 1 bar, of rigid rotors with unscaled harmonic vibrations, each in one conformer. The entropy of modes under about 100 cm⁻¹ is damped by Grimme's formula. All the methods share these terms.", "rates": "Transition-state theory from the free reactants over each saddle, with Eckart's tunnelling. That is in series with their meeting, as hard spheres 5 Å across, and with the products' parting, by detailed balance with such a meeting (or for a single product, with its falling apart at kT/h). They're forward rates, in the limit of high pressure, with any complex in a steady state. An error of 10 kJ/mol changes one eightfold at 300 °C. The shared entropies' error can be tenfold too, and isn't in the spread."}, "known_errors": ["Against measurements on small molecules, ωB97M-V missed three of our five marks. Its reaction enthalpies are off by 7 kJ/mol on average (8%) in 27 cases with no transition metal, which passed, and by 20 (24%) in 14 with one, which missed. Its 16 rates of abstraction are off threefold on average, which passed. Its 12 other rates are off twentyfold, and their changes between like cases by 106%, which missed. The worst are its only two of transition metals: Ti(NMe2)4 with NH3 is ten million times too slow, for no known reason, and Fe(CO)4 with H2, which changes spin, 20,000 times too fast. Its 20 activation energies are off by 7 kJ/mol (42%), which missed. In that order CCSD(T), which lacks that Ti case, is off by 6%, 16%, elevenfold, eightfold and 21%. Four more cases have no calculated rate. Nearly all the rates are of silanes and germanes, and none is of Mo, W, Ru, Rh or Ir, nor of an exchange between centres, a silylation, an addition to an oxo or a transfer of O.", "In 47 random cases with a rate, most of them small, a separate search from other random starts gave one over ten times higher in 1 (2%), by 300,000 times, and over ten times lower in 2.", "DFT refines only the potential's lowest saddle for a stage, unless that fails. "], "molecules": {"Al(C2H5)3": {"spin": "singlet", "reacting_bonds": ["Al–C 1.96 Å, order 1.03"], "charges_e": ["Al +0.57"], "dipole_D": 0.0, "symmetry_number": 3}, "N2H4": {"spin": "singlet", "reacting_bonds": ["H–N 1.02 Å, order 0.99"], "dipole_D": 2.04, "symmetry_number": 2}, "Al(NH2NH)(C2H5)2": {"spin": "singlet", "reacting_bonds": ["Al–N 1.84 Å, order 0.86; summed over that group's 2 donor atoms, 1.38"], "charges_e": ["Al +0.50"], "dipole_D": 2.57, "symmetry_number": 1}, "C2H6": {"spin": "singlet", "reacting_bonds": ["H–C 1.10 Å, order 0.98"], "dipole_D": 0.0, "symmetry_number": 6}}, "reaction_enthalpy_at_298_K_kJ_mol": {"ωB97M-V": -113.0, "PW6B95-D3(BJ)": -117.4, "PBE0-D3(BJ)": -108.8, "r²SCAN-D4": -120.1, "CCSD(T)": -115.9, "range": "11.3 kJ/mol, 10% of their mean size", "signs": "agree"}, "of_which_zero_point_kJ_mol": 2.5, "reaction_entropy_at_298_K_J_mol_K": -20.4, "ωB97M-V_reaction_free_energy_at_1_bar_kJ_mol": {"100 °C": -105.9, "200 °C": -104.7, "300 °C": -103.7, "400 °C": -102.7}, "paths": [{"whole_spin": "singlet", "tries": 208, "path": "The lowest found. A lower one may exist.", "stages": [{"saddle_between": "the reactants' complex and the products' complex, by descents on the potential, whose saddle is like this one", "imaginary_mode_cm-1": "1478i", "enthalpy_over_the_free_reactants_at_298_K_kJ_mol": {"ωB97M-V": 11.0, "PW6B95-D3(BJ)": 10.2, "PBE0-D3(BJ)": -1.5, "r²SCAN-D4": -9.6, "range": "20.6 kJ/mol, 255% of their mean size", "signs": "differ"}, "of_which_zero_point_kJ_mol": -2.4, "entropy_at_298_K_J_mol_K": -175.4, "parting": ["Al–C 2.16 Å, order 0.60", "H–N 1.32 Å, order 0.41"], "forming": ["Al–N 1.94 Å, order 0.63; summed over that group's 2 donor atoms, 0.67", "H–C 1.44 Å, order 0.39"], "other_bonds_between_the_two": ["Al–H 1.78 Å, order 0.17"], "charge_on_the_first_reactants_atoms_e": -0.04, "structure_Å": "Al 0.00 0.00 0.00; C -1.49 -0.14 -1.27; H -1.26 -0.93 -2.01; H -2.41 -0.49 -0.75; C -1.77 1.18 -2.00; H -2.04 1.98 -1.29; H -0.89 1.53 -2.55; H -2.60 1.10 -2.73; C 1.84 0.41 -0.55; H 2.32 -0.54 -0.85; H 1.80 1.00 -1.48; C 2.70 1.12 0.50; H 3.73 1.30 0.15; H 2.76 0.54 1.43; H 2.28 2.11 0.76; C -0.66 1.35 1.56; H -0.36 2.09 0.78; H -0.01 1.61 2.41; C -2.14 1.54 1.89; H -2.37 2.56 2.24; H -2.47 0.84 2.68; H -2.78 1.35 1.01; N 1.00 -1.63 2.14; H 0.77 -1.97 3.07; H 1.53 -2.35 1.67; N -0.18 -1.32 1.41; H -0.52 -0.08 1.70; H -0.87 -2.06 1.40"}], "lowest_complexes_found": [{"what": "the reactants' complex", "enthalpy_over_the_free_reactants_at_298_K_kJ_mol": {"ωB97M-V": -106.4, "PW6B95-D3(BJ)": -105.0, "PBE0-D3(BJ)": -106.5, "r²SCAN-D4": -109.3, "range": "4.3 kJ/mol, 4% of their mean size", "signs": "agree"}, "entropy_at_298_K_J_mol_K": -170.2, "parting": ["Al–C 1.99 Å, order 0.98", "H–N 1.01 Å, order 0.98"], "forming": ["Al–N 2.08 Å, order 0.50; summed over that group's 2 donor atoms, 0.53", "H–C 2.60 Å, order 0.00"], "charge_on_the_first_reactants_atoms_e": -0.29}]}], "rates": {"°C": [100, 200, 300, 400], "log10_rate_constant_cm3_per_molecule_and_s": {"ωB97M-V": [-16.6, -16.2, -15.9, -15.6], "PW6B95-D3(BJ)": [-16.5, -16.1, -15.8, -15.6], "PBE0-D3(BJ)": [-15.3, -15.1, -15.0, -14.8], "r²SCAN-D4": [-14.2, -14.3, -14.3, -14.2], "range": [2.4, 1.9, 1.6, 1.4]}, "ωB97M-V_log10_chance_per_collision": [-7.2, -6.9, -6.6, -6.4], "ωB97M-V_limited_at_300_°C_by": "a saddle", "ωB97M-V_tunnelling_factor_at_the_highest_saddle": [3.1, 2.1, 1.7, 1.5]}, "run_times": ["search over shapes, conformers and spins, with the learned potential OrbMol-v2, 4 runs (6 to 22 atoms): 12 to 98 s each on 4 vCPUs (AMD EPYC).", "ωB97X-D3(BJ) relaxations and vibrations, and single points in four functionals, in PySCF, 2 runs (20 to 22 atoms): 856 to 955 s each on 8 vCPUs (AMD EPYC, Intel Xeon).", "ωB97X-D3(BJ) relaxations and vibrations, and single points in four functionals, in PySCF, 2 runs (6 to 8 atoms): 34 to 35 s each on 4 vCPUs (AMD EPYC).", "search for a reaction's path, with the learned potential OrbMol-v2, 2 runs (28 atoms): 987 to 1,206 s each on 16 vCPUs (AMD EPYC, Intel Xeon).", "ωB97X-D3(BJ) saddle search and vibrations, and single points in four functionals, in PySCF (28 atoms): 2,532 s on 8 vCPUs (AMD EPYC).", "ωB97X-D3(BJ) relaxation of a complex, its vibrations, and single points in four functionals, in PySCF (28 atoms): 3,241 s on 8 vCPUs (AMD EPYC).", "CCSD(T) in a triple-zeta basis, and MP2 in that and a quadruple-zeta one, in PySCF (22 atoms): 1,993 s on 32 vCPUs (AMD EPYC).", "CCSD(T) in a triple-zeta basis, and MP2 in that and a quadruple-zeta one, in PySCF, 2 runs (6 to 8 atoms): 22 to 32 s each on 4 vCPUs (AMD EPYC, Intel Xeon).", "CCSD(T) in a triple-zeta basis, and MP2 in that and a quadruple-zeta one, in PySCF (20 atoms): 3,272 s on 16 vCPUs (AMD EPYC)."]}